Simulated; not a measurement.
{"material": "Fm-3m PbS(100) on Fm-3m K₂PtCl₆(100)", "family": "junctions of semiconductors and insulators", "design": {"substrate": "K2PtCl6", "film": "PbS", "fit": 1}, "method": "One abrupt interface between two stoichiometric slabs in vacuum, at 0 K, with the film strained to the substrate. Indices are on the axes of each space group's standard setting. Each crystal was relaxed beforehand in r²SCAN+rVV10 in VASP. The learned potential PET-MAD ranked its faces and endings, and with D3 chose the arrangement, and but for magnetic metals and some other magnets set the film's thinning and inner displacements and each slab's far face, which DFT holds as they are. r²SCAN+rVV10 in our DFT code (PAW, 480 eV, dipole correction) relaxed up to 6 Å on each side of the interface, and the same atoms of each slab alone, for up to three pairs of endings. The values are those of the pair with the highest work of separation less the cost of its two cuts, which is the potential's. Band edges are those of the unstrained bulk crystals in HSE06, plus any spin–orbit shift, lined up by the atoms' potentials in each slab's middle, and followed to the interface along any field there. The spin–orbit shifts of PbS are HSE06's own, on that build. They're how far the whole zone's edges move, against the mean potential, when the coupling is turned on. The spin–orbit shifts of K₂PtCl₆ are from r²SCAN in VASP.", "check_against_measurements": {"summary": "The valence offsets were compared with published measurements on 103 pairs, whatever face was measured, and the conduction offsets on 40, many of them derived from measured gaps. They were 0.91 and 0.93 eV off (root mean square). Half of the valence offsets were within 0.38 eV, but 19 missed by over 1 eV, and the worst by 3.9 eV. Sorted afterwards, those with a face that is said to be made neutral by a partly filled plane, or with a warning of a field, did no better than predicting no change, and those with a gap of over 6 eV were about 1.2 eV off. The work and the dipole are unchecked. About a fifth of the library was added after this comparison: most of its magnets, ordered alloys and semimetals, every crystal of over 24 atoms, and those with Pr, Nd or a noble gas.", "properties": {"valence offset": {"bar": "missed, with a mean error in a change of 0.92 eV, against a bar of 0.35 and 1.76 for predicting no change", "least_change_taken_as_resolved": "0.95 eV"}, "conduction offset": {"bar": "missed, with a mean error in a change of 0.70 eV, against a bar of 0.35 and 1.42 for predicting no change", "least_change_taken_as_resolved": "0.95 eV"}}}, "known_limit": "Our DFT code often warns that a k-mesh, which is shifted off Γ, lacks the crystal's symmetry. For 107 bulk crystals with that warning, the HSE06 gaps were within 0.1 eV of VASP's. Its effect on the slabs is untested.", "warnings": ["Nothing tests how far the two crystals would react in time, or whether this interface could be grown. Other faces, endings or oxygen contents can give very different values."], "caution": "Some of these results are doubtful; see the notes after them.", "substrate": {"formula": "K2PtCl6", "space_group": "Fm-3m", "lattice_lengths_A": [9.662, 9.662, 9.662], "face": "(100)", "cells_in_the_ending": 1, "outer_planes_before_relaxing": "KCl, PtCl₄ at 2.4 Å (the cut goes through a plane of K₂Cl₂, and leaves it partly filled, with KCl)", "on_the_relaxed_bare_face": "each element's outermost atom lies at a depth of 0.0 Å for Cl, 0.5 Å for K and 2.3 Å for Pt", "hse06_gap_eV": 2.92, "r2scan_rvv10_gap_without_spin_orbit_coupling_eV": 1.95, "spin_orbit_coupling_included": true, "bare_ionisation_energy_eV": 6.54, "bare_electron_affinity_eV": 3.62}, "film": {"formula": "PbS", "space_group": "Fm-3m", "lattice_lengths_A": [5.944, 5.944, 5.944], "face": "(100)", "cells_in_the_ending": 1, "outer_planes_before_relaxing": "PbS, PbS at 3.0 Å", "on_the_relaxed_bare_face": "each element's outermost atom lies at a depth of 0.0 Å for Pb and 0.0 Å for S", "note": "The lattice lengths are the unstrained crystal's, and the bare levels the strained film's.", "hse06_gap_eV": 0.3, "r2scan_rvv10_gap_without_spin_orbit_coupling_eV": 0.59, "spin_orbit_coupling_included": true, "bare_ionisation_energy_eV": 4.53, "bare_electron_affinity_eV": 4.22}, "fit": "5 cells of PbS(100) on 2 of K₂PtCl₆(100), with [031] along [001], in 93.3 Å² and 152 atoms; the film is strained by +2.8% and +2.8% in the plane and −0.7% along its normal", "values": {"valence_offset_eV": 2.22, "conduction_offset_eV": -0.4, "work_of_separation_J_per_m2": 0.2, "shortest_distance_across_A": 3.29, "interface_dipole_eV": 0.21, "alignment": "straddling (type I), with the lower conduction edge in PbS and the higher valence edge in PbS"}, "standard_errors": {}, "definitions": {"valence_offset_eV": "The film's valence edge less the substrate's.", "conduction_offset_eV": "The film's conduction edge less the substrate's.", "work_of_separation_J_per_m2": "The energy to part the interface into two relaxed slabs, with the film still strained.", "shortest_distance_across_A": "The shortest distance between an atom of the substrate and one of the film.", "interface_dipole_eV": "How far joining raises the film's levels against the substrate's, from where a common vacuum level puts them."}, "search": ["the learned potential PET-MAD, with D3's dispersion, relaxed 32 placings, and has a work of separation of 0.23 J/m² for this one", "K₂PtCl₆ ends, before relaxing and in one cell of its face, in KCl, PtCl₄ at 2.4 Å (the cut goes through a plane of K₂Cl₂, and leaves it partly filled, with KCl)", "PbS ends, before relaxing and in one cell of its face, in PbS, PbS at 3.0 Å"], "other_endings": [], "bonding": "shortest distance across 3.29 Å (Pb–Cl, the film's atom first); contacts within 1.17 times their covalent radii and 0.7 Å of both atoms' shortest: S–K 2.1 per nm² at 3.40–3.48 Å, Pb–K 2.1 per nm² at 3.65–3.74 Å", "structure": {"cell_A": [[6.832, 6.832, 0.0], [-6.832, 6.832, 0.0], [0.0, 0.0, 56.0]], "symbols": "K Cl Pt Cl Cl Cl Cl Cl K K Cl Pt Cl Cl Cl Cl Cl K K Cl Pt Cl Cl Cl Cl Cl K K Cl Pt Cl Cl Cl Cl Cl K K Cl Pt Cl Cl Cl Cl Cl K K Cl Pt Cl Cl Cl Cl Cl K K Cl Pt Cl Cl Cl Cl Cl K K Cl Pt Cl Cl Cl Cl Cl K Pb S Pb S Pb S Pb S Pb S Pb S Pb S Pb S Pb S Pb S Pb S Pb S Pb S Pb S Pb S Pb S Pb S Pb S Pb S Pb S Pb S Pb S Pb S Pb S Pb S Pb S Pb S Pb S Pb S Pb S Pb S Pb S Pb S Pb S Pb S Pb S Pb S Pb S Pb S Pb S", "substrate_atoms": 72, "positions_from_the_learned_potential_A": [[-3.47, 6.83, 7.18], [3.39, 3.41, 6.72], [-3.42, 10.24, 9.07], [1.75, 5.04, 9.12], [-1.76, 8.6, 9.08], [-5.07, 8.6, 9.13], [5.06, 5.06, 9.08], [-3.39, 10.25, 11.39], [0.0, 3.41, 11.5], [-3.41, 6.83, 11.58], [-0.01, 6.83, 11.62], [0.0, 0.0, 13.96], [-1.65, 8.48, 13.96], [1.65, 5.19, 13.96], [5.19, 5.19, 13.96], [1.65, 1.65, 13.96], [0.0, 0.0, 16.28], [-3.42, 6.83, 16.37], [-0.0, 3.42, 16.37], [3.42, 3.42, 16.46], [3.42, 3.42, 18.79], [1.77, 5.06, 18.79], [-1.77, 8.6, 18.79], [1.77, 1.77, 18.79], [5.06, 5.06, 18.79], [3.39, 3.42, 21.12], [0.0, 3.41, 21.13], [3.4, 6.84, 21.2], [-6.77, 6.88, 21.31], [6.82, 6.85, 23.62], [-1.7, 8.46, 23.58], [1.68, 5.24, 23.84], [5.14, 5.22, 23.49], [-5.17, 8.47, 23.68], [-0.09, 6.96, 26.08], [0.01, 3.32, 25.53], [3.36, 6.83, 7.18], [3.39, 10.24, 6.72], [3.42, 10.24, 9.07], [1.75, 11.88, 9.12], [-1.76, 1.77, 9.08], [1.77, 8.6, 9.13], [-1.77, 5.06, 9.08], [-3.39, 3.41, 11.39], [0.0, 10.24, 11.5], [3.42, 6.83, 11.58], [6.83, 6.83, 11.62], [0.0, 6.83, 13.96], [5.19, 8.48, 13.96], [1.65, 12.02, 13.96], [-1.65, 5.19, 13.96], [1.65, 8.48, 13.96], [0.0, 6.83, 16.28], [3.42, 6.83, 16.37], [0.0, 10.25, 16.37], [3.42, 10.25, 16.46], [-3.42, 3.42, 18.79], [1.77, 11.89, 18.79], [-1.77, 1.77, 18.79], [1.77, 8.6, 18.79], [-1.77, 5.06, 18.79], [-3.42, 3.42, 21.12], [0.0, 10.24, 21.1], [-3.4, 6.82, 21.22], [0.05, 6.75, 21.41], [-0.01, 6.85, 23.73], [5.15, 8.49, 23.58], [-5.19, 5.21, 23.65], [-1.65, 5.18, 23.73], [1.61, 8.53, 23.68], [6.68, 6.81, 25.99], [-0.17, 10.35, 25.43], [0.4, 2.27, 49.28], [-0.84, 4.78, 49.25], [-0.91, 4.9, 46.5], [0.48, 2.13, 46.53], [0.46, 2.17, 43.4], [-0.91, 4.9, 43.4], [-0.91, 4.9, 40.45], [0.46, 2.17, 40.45], [0.46, 2.17, 37.5], [-0.91, 4.9, 37.5], [-0.91, 4.9, 34.55], [0.46, 2.17, 34.55], [0.45, 2.16, 31.42], [-0.87, 4.9, 31.43], [-1.08, 5.08, 28.65], [0.61, 2.17, 28.68], [-2.33, 7.74, 49.28], [3.26, 3.41, 49.25], [3.19, 3.53, 46.5], [-2.25, 7.59, 46.53], [-2.27, 7.63, 43.4], [3.19, 3.53, 43.4], [3.19, 3.53, 40.45], [-2.27, 7.63, 40.45], [-2.27, 7.63, 37.5], [3.19, 3.53, 37.5], [3.19, 3.53, 34.55], [-2.27, 7.63, 34.55], [-2.32, 7.62, 31.49], [3.24, 3.52, 31.43], [3.1, 3.59, 28.69], [-2.18, 7.64, 28.76], [-0.97, 11.84, 49.28], [4.63, 7.51, 49.25], [4.56, 7.63, 46.5], [-0.88, 11.69, 46.53], [-0.91, 11.73, 43.4], [4.56, 7.63, 43.4], [4.56, 7.63, 40.45], [-0.91, 11.73, 40.45], [-0.91, 11.73, 37.5], [4.56, 7.63, 37.5], [4.56, 7.63, 34.55], [-0.91, 11.73, 34.55], [-0.85, 11.73, 31.42], [4.62, 7.61, 31.4], [4.45, 7.67, 28.59], [-0.75, 11.59, 28.69], [3.13, 10.47, 49.28], [-4.94, 6.15, 49.25], [-5.0, 6.26, 46.5], [3.22, 10.32, 46.53], [3.19, 10.37, 43.4], [-5.01, 6.27, 43.4], [-5.01, 6.27, 40.45], [3.19, 10.37, 40.45], [3.19, 10.37, 37.5], [-5.01, 6.27, 37.5], [-5.01, 6.27, 34.55], [3.19, 10.37, 34.55], [3.2, 10.38, 31.39], [-4.98, 6.25, 31.39], [-5.19, 6.33, 28.49], [3.34, 10.31, 28.64], [1.77, 6.37, 49.28], [0.53, 8.88, 49.25], [0.46, 9.0, 46.5], [1.85, 6.23, 46.53], [1.82, 6.27, 43.4], [0.46, 9.0, 43.4], [0.46, 9.0, 40.45], [1.82, 6.27, 40.45], [1.82, 6.27, 37.5], [0.46, 9.0, 37.5], [0.46, 9.0, 34.55], [1.82, 6.27, 34.55], [1.86, 6.26, 31.48], [0.52, 8.96, 31.48], [0.39, 8.88, 28.73], [1.97, 6.22, 28.76]], "relaxed_positions_A": [[-3.47, 6.83, 7.18], [3.39, 3.41, 6.72], [-3.42, 10.24, 9.07], [1.75, 5.04, 9.12], [-1.76, 8.6, 9.08], [-5.07, 8.6, 9.13], [5.06, 5.06, 9.08], [-3.39, 10.25, 11.39], [0.0, 3.41, 11.5], [-3.41, 6.83, 11.58], [-0.01, 6.83, 11.62], [0.0, 0.0, 13.96], [-1.65, 8.48, 13.96], [1.65, 5.19, 13.96], [5.19, 5.19, 13.96], [1.65, 1.65, 13.96], [0.0, 0.0, 16.28], [-3.42, 6.83, 16.37], [0.0, 3.42, 16.37], [3.42, 3.42, 16.46], [3.42, 3.42, 18.79], [1.77, 5.06, 18.79], [-1.77, 8.6, 18.79], [1.77, 1.77, 18.79], [5.06, 5.06, 18.79], [3.4, 3.42, 21.11], [0.01, 3.43, 21.17], [3.38, 6.85, 21.22], [-6.76, 6.87, 21.27], [6.81, 6.85, 23.58], [-1.68, 8.48, 23.56], [1.64, 5.22, 23.71], [5.15, 5.22, 23.46], [-5.18, 8.47, 23.63], [-0.08, 6.91, 25.99], [-0.01, 3.32, 25.57], [3.36, 6.83, 7.18], [3.39, 10.24, 6.72], [3.42, 10.24, 9.07], [1.75, 11.88, 9.12], [-1.76, 1.77, 9.08], [1.77, 8.6, 9.13], [-1.77, 5.06, 9.08], [-3.39, 3.41, 11.39], [0.0, 10.24, 11.5], [3.42, 6.83, 11.58], [6.83, 6.83, 11.62], [0.0, 6.83, 13.96], [5.19, 8.48, 13.96], [1.65, 12.02, 13.96], [-1.65, 5.19, 13.96], [1.65, 8.48, 13.96], [0.0, 6.83, 16.28], [3.42, 6.83, 16.37], [0.0, 10.25, 16.37], [3.42, 10.25, 16.46], [-3.42, 3.42, 18.79], [1.77, 11.89, 18.79], [-1.77, 1.77, 18.79], [1.77, 8.6, 18.79], [-1.77, 5.06, 18.79], [-3.42, 3.42, 21.11], [0.0, 10.24, 21.15], [-3.4, 6.82, 21.24], [0.03, 6.8, 21.33], [-0.02, 6.85, 23.66], [5.17, 8.5, 23.52], [-5.21, 5.2, 23.61], [-1.65, 5.19, 23.64], [1.61, 8.52, 23.64], [6.7, 6.83, 25.92], [-0.16, 10.36, 25.5], [0.45, 2.25, 49.3], [-0.78, 4.76, 49.27], [-0.85, 4.88, 46.52], [0.54, 2.1, 46.55], [0.51, 2.14, 43.42], [-0.85, 4.88, 43.42], [-0.85, 4.88, 40.47], [0.51, 2.14, 40.47], [0.51, 2.14, 37.51], [-0.85, 4.88, 37.51], [-0.85, 4.88, 34.56], [0.51, 2.14, 34.56], [0.44, 2.16, 31.47], [-0.85, 4.88, 31.48], [-1.06, 5.03, 28.73], [0.63, 2.15, 28.7], [-2.28, 7.71, 49.3], [3.31, 3.39, 49.27], [3.25, 3.51, 46.52], [-2.19, 7.57, 46.55], [-2.22, 7.61, 43.42], [3.25, 3.51, 43.42], [3.25, 3.51, 40.47], [-2.22, 7.61, 40.47], [-2.22, 7.61, 37.51], [3.25, 3.51, 37.51], [3.25, 3.51, 34.56], [-2.22, 7.61, 34.56], [-2.32, 7.62, 31.53], [3.27, 3.5, 31.48], [3.12, 3.56, 28.73], [-2.15, 7.61, 28.78], [-0.91, 11.81, 49.3], [4.68, 7.49, 49.27], [4.61, 7.61, 46.52], [-0.83, 11.67, 46.55], [-0.85, 11.71, 43.42], [4.61, 7.61, 43.42], [4.61, 7.61, 40.47], [-0.85, 11.71, 40.47], [-0.85, 11.71, 37.51], [4.61, 7.61, 37.51], [4.61, 7.61, 34.56], [-0.85, 11.71, 34.56], [-0.87, 11.73, 31.47], [4.64, 7.6, 31.44], [4.45, 7.64, 28.64], [-0.73, 11.6, 28.7], [3.19, 10.45, 49.3], [-4.88, 6.12, 49.27], [-4.95, 6.24, 46.52], [3.27, 10.3, 46.55], [3.25, 10.34, 43.42], [-4.95, 6.24, 43.42], [-4.95, 6.24, 40.47], [3.25, 10.34, 40.47], [3.25, 10.34, 37.51], [-4.95, 6.24, 37.51], [-4.95, 6.24, 34.56], [3.25, 10.34, 34.56], [3.2, 10.37, 31.46], [-4.95, 6.24, 31.44], [-5.13, 6.32, 28.6], [3.35, 10.3, 28.67], [1.82, 6.35, 49.3], [0.58, 8.86, 49.27], [0.52, 8.97, 46.52], [1.91, 6.2, 46.55], [1.88, 6.24, 43.42], [0.51, 8.98, 43.42], [0.51, 8.98, 40.47], [1.88, 6.24, 40.47], [1.88, 6.24, 37.51], [0.51, 8.98, 37.51], [0.51, 8.98, 34.56], [1.88, 6.24, 34.56], [1.86, 6.24, 31.53], [0.55, 8.95, 31.52], [0.42, 8.89, 28.79], [1.99, 6.21, 28.77]], "largest_force_eV_per_A": 0.054}, "notes_on_the_results": {"warnings": ["K₂PtCl₆'s bare levels, and so the dipole, are those of its partly filled plane, and may be far from a real surface's. So may the line-up, where the crystals hardly bond.", "Spin–orbit coupling may close or invert PbS's gap, so its edges may be out by a few tenths of an eV.", "The comparison with measurements had no search of the whole zone, and took every spin–orbit shift from r²SCAN, so it doesn't test how the edges of PbS are found here."]}, "run_times": ["structure search with the learned potential PET-MAD and D3 (152 atoms): 277 s on 16 vCPUs (AMD EPYC).", "r²SCAN+rVV10 potentials and edges of a bulk crystal in our DFT code, 2 runs (2 to 9 atoms): 5 to 11 s each on 16 vCPUs (AMD EPYC).", "HSE06 band edges of a bulk crystal in our DFT code, 2 runs (2 to 9 atoms): 8 to 14 s each on 16 vCPUs (AMD EPYC).", "r²SCAN+rVV10 relaxation of a slab in our DFT code, 3 runs (72 to 152 atoms): 30 to 519 s each on 16 vCPUs (AMD EPYC, Intel Xeon).", "r²SCAN+rVV10 single point of a slab in our DFT code, 3 runs (72 to 152 atoms): 19 to 177 s each on 16 vCPUs (AMD EPYC, Intel Xeon).", "HSE06 band edges of K₂PtCl₆, at listed points and over the zone, in our DFT code (9 atoms): 16 s on 16 vCPUs (AMD EPYC).", "HSE06 band edges of PbS, at listed points and over the zone, in our DFT code (2 atoms): 9 s on 16 vCPUs (AMD EPYC).", "HSE06 band edges of PbS over the zone, without and with spin–orbit coupling, each started from r²SCAN, in our DFT code (2 atoms): 54 s on 16 vCPUs (Intel Xeon)."]}